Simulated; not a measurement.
{"property": "how strain changes a point defect's energies", "host": "In0.5Ga0.5As ordered in (001) planes", "formula": "InGaAs2", "defect": "Be on a site of Ga paired with Te on a site of As", "symbol": "Be_Ga–Te_As", "method": "Plane-wave PAW DFT, in a supercell of 256 sites with one k-point away from Γ, Gaussian smearing of 0.01 eV and no symmetry, at 0 K and without vibrations, dispersion or spin–orbit coupling. Each charge starts from its own lowest site, structure and spin, which a search of many sites, rebonded shapes and random moves had found in r²SCAN and HSE06, without strain and with an older build. HSE06 relaxed the atoms to 0.005 eV/Å without strain, and to 0.01 at each strain of the series. DD-r²SCAN and r²SCAN each moved the atoms again, without strain. Each method has its own lattice and elastic constants, and its cutoff's middle is 390 eV in HSE06, 450 eV in DD-r²SCAN and 450 eV in r²SCAN. DD-r²SCAN is a dielectric-dependent global hybrid on r²SCAN, whose 8.0% of exact exchange is the inverse of r²SCAN's optical permittivity. Each relaxed cell was searched for lower electronic states. A strained one starts from the unstrained structure and magnetic order, so another form may come lower under strain. Dipoles come from the stress less the perfect supercell's, averaged over the defect's own symmetry.", "known_error": "Against measurements, and as a share of their mean size, HSE06 missed the volumes of 12 dopants in Si, Ge, GaAs and diamond by 20% on average, the pressure shifts of 16 levels in Si, Ge, GaAs and InP by 19%, and the traceless dipoles of 6 defects in Si and diamond by 26%, with every clear sign right. Most of those levels' shifts are largely the band's own. No other host was checked, and so no oxide or nitride.", "definitions": "Strain and stress are positive in tension. The conventional cell's a lies along x and its b in the plane of x and y, and tensors are listed as xx, yy, zz, yz, xz and xy. The elastic dipole is minus the formation energy's slope in the strain, with the atoms' chemical potentials fixed. The relaxation volume is that energy's slope in the pressure, where 1 Å³ is 6.24 meV/GPa. It's the crystal's change of volume at a fixed number of sites. An atom's listed neighbours are only its nearest, and may leave out bonds that are over about a tenth longer. This ordered cell's [1 0 0] is zinc blende's [1 1 0]. Under biaxial strain the crystal is a film on the named plane with a free face, and under uniaxial stress a bar along the named direction with free sides, both by linear elasticity. Slopes are for the printed orientation under each equivalent plane or direction. The series takes at each sign the one that lowers the energy most, as if the defect could turn. The values hold only for the printed form and its copies under the host's symmetry. Any form on an unlike site or along an unlike bond wasn't strained, though it can lie close in energy and have slopes of the other sign.", "notes": [], "host_crystal": {"space_group": "P-4m2", "a_b_c_Å": {"HSE06": [4.16, 4.16, 5.926], "DD-r²SCAN": [4.144, 4.144, 5.91], "r²SCAN": [4.153, 4.153, 5.922]}, "volume_per_atom_Å3": {"HSE06": 25.64, "DD-r²SCAN": 25.38, "r²SCAN": 25.54}, "bulk_modulus_GPa": {"HSE06": 64, "DD-r²SCAN": 66, "r²SCAN": 64}, "elastic_constants_in_HSE06_GPa": {"C11": 119, "C12": 24, "C13": 47, "C33": 100, "C44": 47, "C66": 25}, "band_gap_eV": {"HSE06": 0.61, "DD-r²SCAN": 0.67, "r²SCAN": 0.3}, "gap_under_pressure_meV_per_GPa": {"HSE06": 103.9, "DD-r²SCAN": 99.5, "r²SCAN": 96.0}}, "states": [{"charge": 0, "net_spin_μB": 0, "structure_in_HSE06": {"point_group_within_0.04_Å": "m", "in_words": "One Be has 3 As at 2.28 to 2.29 Å and 1 Te at 2.56 Å, and lies 0.20 Å from a site of Ga, which in the perfect crystal has 4 neighbours at a mean 2.49 Å. One Te has 1 Be at 2.56 Å, 1 Ga at 2.73 Å and 2 In at 2.84 Å, and lies on a site of As, which in the perfect crystal has 4 neighbours at a mean 2.56 Å.", "nearest_atoms_Å": ["Be 1.07 0.00 0.70", "Te -1.07 0.00 -0.70", "As 2.90 0.00 -0.67", "As 0.92 -1.96 1.89", "As 0.92 1.96 1.89", "Ga -3.40 0.00 0.70", "In -1.17 -2.22 -2.47", "In -1.17 2.22 -2.47"]}, "Bader_charges_and_volumes_in_HSE06": "Be +1.54 e and 3.1 Å³; Te -0.78 e and 40.2 Å³; the perfect host's As -0.83 e and 31.3 Å³; the perfect host's Ga +0.83 e and 17.1 Å³; the perfect host's In +0.84 e and 22.9 Å³", "elastic_dipole_eV": {"HSE06": [0.4, -1.4, -0.4, 0.0, 0.1, 0.0], "DD-r²SCAN": [0.9, -0.9, 0.0, 0.0, 0.1, 0.0], "r²SCAN": [0.8, -1.0, 0.0, 0.0, 0.1, 0.0]}, "relaxation_volume_Å3": {"HSE06": -1.2, "DD-r²SCAN": 0.0, "r²SCAN": -0.1}, "slopes_of_the_formation_energy": {"meV_per_%_of_biaxial_strain": {"(0 0 1)": {"HSE06": 5, "DD-r²SCAN": 0, "r²SCAN": 1}}, "meV_per_%_of_strain_under_uniaxial_stress": {"[1 0 0]": {"HSE06": -6, "DD-r²SCAN": -9, "r²SCAN": -9}, "[0 1 0]": {"HSE06": 12, "DD-r²SCAN": 9, "r²SCAN": 10}}}}], "agreement_of_the_methods": "Each of the defect's volumes and slopes has 3 methods. Of the 3 that aren't close to zero, they agree on every sign, and their range is a median 32% of the largest size.", "series_in_HSE06": {"hydrostatic_pressure": {"volume_change_%": [-1.5, 0.0, 1.5], "pressure_GPa": [1.0, 0.0, -0.92], "band_gap_eV": [0.708, 0.608, 0.509], "charge_0": {"change_in_formation_energy_meV": [-8, 0, 6], "mean_distance_from_Be_to_its_3_nearest_As_Å": [2.276, 2.291, 2.305], "mean_distance_from_Te_to_its_1_nearest_Be_Å": [2.54, 2.561, 2.582]}}, "biaxial_strain_on_(0 0 1)": {"strain_%": [-2.0, -1.0, 0.0, 1.0, 2.0], "stress_GPa": [-2.12, -1.02, 0.0, 0.96, 1.85], "volume_change_per_unit_strain": 1.05, "band_gap_eV": [0.675, 0.645, 0.608, 0.566, 0.484], "charge_0": {"change_in_formation_energy_meV": [-15, -7, 0, 4, 7], "mean_distance_from_Be_to_its_3_nearest_As_Å": [2.268, 2.279, 2.291, 2.302, 2.314], "mean_distance_from_Te_to_its_1_nearest_Be_Å": [2.527, 2.543, 2.561, 2.579, 2.597]}}, "uniaxial_stress_along_[1 0 0]_unless_another_is_named": {"strain_%": [-1.0, 0.0, 1.0], "stress_GPa": [-0.99, 0.0, 0.95], "volume_change_per_unit_strain": 0.52, "band_gap_eV": [0.587, 0.608, 0.552], "charge_0": {"direction": ["[0 1 0]", null, "[1 0 0]"], "change_in_formation_energy_meV": [-12, 0, -7], "mean_distance_from_Be_to_its_3_nearest_As_Å": [2.282, 2.291, 2.293], "mean_distance_from_Te_to_its_1_nearest_Be_Å": [2.562, 2.561, 2.581]}}}, "run_times": ["HSE06 relaxation and search for lower states of the perfect supercell, in the DFT code (256 atoms): 104 s on one H200.", "HSE06 relaxation and search for lower states, in the DFT code (256 atoms): 119 s on one H100.", "HSE06 relaxations and searches for lower states under strain of the perfect supercell, in the DFT code, 4 runs (256 atoms): 194 to 353 s each on one H200.", "HSE06 relaxations and searches for lower states under strain, in the DFT code (256 atoms): 904 s on one H100.", "DD-r²SCAN relaxation and search for lower states of the perfect supercell, in the DFT code (256 atoms): 133 s on one H200.", "DD-r²SCAN relaxation and search for lower states, in the DFT code (256 atoms): 156 s on one H100.", "r²SCAN relaxation and search for lower states of the perfect supercell, in the DFT code (256 atoms): 312 s on 32 vCPUs (AMD EPYC).", "r²SCAN relaxation and search for lower states, in the DFT code (256 atoms): 643 s on 32 vCPUs (Intel Xeon 6975P-C)."]}